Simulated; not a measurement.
{"material": "Fd-3m Ge(110) on Pnma CaTiO₃(001)", "family": "junctions of semiconductors and insulators", "design": {"substrate": "CaTiO3", "film": "Ge", "fit": 1}, "method": "One abrupt interface between two stoichiometric slabs in vacuum, at 0 K, with the film strained to the substrate. Indices are on the axes of each space group's standard setting. Each crystal was relaxed beforehand in r²SCAN+rVV10 in VASP. The learned potential PET-MAD ranked its faces and endings, and with D3 chose the arrangement, and but for magnetic metals and some other magnets set the film's thinning and inner displacements and each slab's far face, which DFT holds as they are. r²SCAN+rVV10 in our DFT code (PAW, 480 eV, dipole correction) relaxed up to 6 Å on each side of the interface, and the same atoms of each slab alone, for up to three pairs of endings. The values are those of the pair with the highest work of separation less the cost of its two cuts, which is the potential's less what the bare slabs gain in DFT. Band edges are those of the unstrained bulk crystals in HSE06, plus any spin–orbit shift from r²SCAN in VASP, lined up by the atoms' potentials in each slab's middle, and followed to the interface along any field there.", "check_against_measurements": {"summary": "The valence offsets were compared with published measurements on 103 pairs, whatever face was measured, and the conduction offsets on 40, many of them derived from measured gaps. They were 0.91 and 0.93 eV off (root mean square). Half of the valence offsets were within 0.38 eV, but 19 missed by over 1 eV, and the worst by 3.9 eV. Sorted afterwards, those with a face that is said to be made neutral by a partly filled plane, or with a warning of a field, did no better than predicting no change, and those with a gap of over 6 eV were about 1.2 eV off. The work and the dipole are unchecked. About a fifth of the library was added after this comparison: most of its magnets, ordered alloys and semimetals, every crystal of over 24 atoms, and those with Pr, Nd or a noble gas.", "properties": {"valence offset": {"bar": "missed, with a mean error in a change of 0.92 eV, against a bar of 0.35 and 1.76 for predicting no change", "least_change_taken_as_resolved": "0.95 eV"}, "conduction offset": {"bar": "missed, with a mean error in a change of 0.70 eV, against a bar of 0.35 and 1.42 for predicting no change", "least_change_taken_as_resolved": "0.95 eV"}}}, "known_limit": "Our DFT code often warns that a k-mesh, which is shifted off Γ, lacks the crystal's symmetry. For 107 bulk crystals with that warning, the HSE06 gaps were within 0.1 eV of VASP's. Its effect on the slabs is untested.", "warnings": ["Nothing tests how far the two crystals would react in time, or whether this interface could be grown. Other faces, endings or oxygen contents can give very different values."], "caution": "Some of these results are doubtful; see the notes after them.", "substrate": {"formula": "CaTiO3", "space_group": "Pnma", "lattice_lengths_A": [5.444, 7.62, 5.363], "face": "(001)", "cells_in_the_ending": 1, "outer_planes_before_relaxing": "O₂, O at 0.7 Å, Ca₂Ti₂ at 1.1 Å, O at 1.5 Å", "on_the_relaxed_bare_face": "each element's outermost atom lies at a depth of 0.0 Å for O, 0.7 Å for Ca and 0.9 Å for Ti", "hse06_gap_eV": 3.93, "r2scan_rvv10_gap_without_spin_orbit_coupling_eV": 2.82, "spin_orbit_coupling_included": false, "bare_ionisation_energy_eV": 7.32, "bare_electron_affinity_eV": 3.4}, "film": {"formula": "Ge", "space_group": "Fd-3m", "lattice_lengths_A": [5.658, 5.658, 5.658], "face": "(110)", "cells_in_the_ending": 1, "outer_planes_before_relaxing": "Ge₂, Ge₂ at 2.0 Å", "note": "The lattice lengths are the unstrained crystal's, and the bare levels the strained film's.", "hse06_gap_eV": 0.67, "r2scan_rvv10_gap_without_spin_orbit_coupling_eV": 0.44, "spin_orbit_coupling_included": true, "bare_ionisation_energy_eV": 4.72, "bare_electron_affinity_eV": 4.05}, "fit": "2 cells of Ge(110) on 1 of CaTiO₃(001), with [001] along [100], in 41.5 Å² and 118 atoms; the film is strained by −3.8% and −4.8% in the plane and +3.1% along its normal", "values": {"valence_offset_eV": 3.91, "conduction_offset_eV": 0.65, "work_of_separation_J_per_m2": 1.14, "shortest_distance_across_A": 1.92, "interface_dipole_eV": 1.3, "alignment": "staggered (type II), with the lower conduction edge in CaTiO₃ and the higher valence edge in Ge"}, "standard_errors": {"valence_offset_eV": 0.2, "conduction_offset_eV": 0.2, "interface_dipole_eV": 0.2}, "definitions": {"valence_offset_eV": "The film's valence edge less the substrate's.", "conduction_offset_eV": "The film's conduction edge less the substrate's.", "work_of_separation_J_per_m2": "The energy to part the interface into two relaxed slabs, with the film still strained.", "shortest_distance_across_A": "The shortest distance between an atom of the substrate and one of the film.", "interface_dipole_eV": "How far joining raises the film's levels against the substrate's, from where a common vacuum level puts them.", "standard_errors": "Rough allowances for tied endings, a field in a slab, charge in r²SCAN's bands or a semimetal's gap on the k-mesh. They aren't statistical, and leave out the method's own error."}, "search": ["the learned potential PET-MAD, with D3's dispersion, relaxed 32 placings, and has a work of separation of 1.23 J/m² for this one", "CaTiO₃ ends, before relaxing and in one cell of its face, in O₂, O at 0.7 Å, Ca₂Ti₂ at 1.1 Å, O at 1.5 Å", "Ge ends, before relaxing and in one cell of its face, in Ge₂, Ge₂ at 2.0 Å", "the far face of Ge, away from the interface, is capped with hydrogen, which the count of atoms includes"], "other_endings": [], "bonding": "shortest distance across 1.92 Å (Ge–O, the film's atom first); contacts within 1.17 times their covalent radii and 0.7 Å of both atoms' shortest: Ge–O 4.8 per nm² at 1.92 Å, Ge–Ca 4.8 per nm² at 3.01–3.03 Å", "structure": {"cell_A": [[5.444, 0.0, 0.0], [0.0, 7.62, 0.0], [0.0, 0.0, 56.0]], "symbols": "O O O Ca Ti Ti Ca O O O O O O Ca Ti Ti Ca O O O O O O Ca Ti Ti Ca O O O O O O Ca Ti Ti Ca O O O O O O Ca Ti Ti Ca O O O O O O Ca Ti Ti Ca O O O O O O Ca Ti Ti Ca O O O Ge Ge Ge Ge Ge Ge Ge Ge Ge Ge Ge Ge Ge Ge Ge Ge Ge Ge Ge Ge Ge Ge H H Ge Ge Ge Ge Ge Ge Ge Ge Ge Ge Ge Ge Ge Ge Ge Ge Ge Ge Ge Ge Ge Ge H H", "substrate_atoms": 70, "positions_from_the_learned_potential_A": [[1.77, 3.75, 7.25], [1.77, 0.07, 7.25], [5.26, 5.72, 7.72], [2.92, 1.91, 8.16], [0.28, 7.57, 8.17], [0.28, 3.86, 8.17], [2.89, 5.72, 7.95], [5.28, 1.91, 8.18], [3.81, 4.02, 9.25], [3.81, 7.42, 9.25], [1.05, 4.06, 9.8], [1.05, 7.37, 9.8], [2.57, 1.9, 10.43], [5.23, 5.72, 10.83], [2.79, 0.01, 10.81], [2.79, 3.81, 10.81], [0.24, 1.91, 10.88], [2.84, 5.72, 11.22], [4.3, 3.5, 11.96], [4.3, 0.31, 11.96], [1.58, 3.51, 12.39], [1.58, 0.3, 12.39], [0.1, 5.72, 13.11], [2.95, 1.9, 13.47], [0.0, 0.0, 13.52], [0.0, 3.81, 13.52], [2.5, 5.72, 13.56], [5.34, 1.9, 13.92], [3.86, 4.11, 14.64], [3.86, 7.32, 14.64], [1.14, 4.11, 15.07], [1.14, 7.32, 15.07], [2.62, 1.9, 15.79], [5.22, 5.72, 16.15], [2.72, 0.0, 16.2], [2.72, 3.81, 16.2], [0.22, 1.9, 16.24], [2.82, 5.72, 16.61], [4.3, 3.51, 17.32], [4.3, 0.3, 17.32], [1.58, 3.51, 17.76], [1.58, 0.3, 17.76], [0.1, 5.72, 18.47], [2.95, 1.9, 18.83], [0.0, 0.0, 18.88], [0.0, 3.81, 18.88], [2.5, 5.72, 18.92], [5.34, 1.9, 19.29], [3.86, 4.1, 19.99], [3.86, 7.33, 19.99], [1.16, 4.07, 20.49], [1.16, 7.35, 20.49], [2.65, 1.9, 21.25], [5.2, 5.71, 21.44], [2.71, 7.6, 21.56], [2.71, 3.83, 21.57], [0.21, 1.9, 21.54], [2.84, 5.71, 21.94], [4.48, 3.66, 22.53], [4.48, 0.14, 22.53], [1.85, 3.61, 23.32], [1.84, 0.2, 23.32], [0.2, 5.71, 23.83], [2.99, 1.9, 24.53], [0.05, 0.01, 24.02], [0.05, 3.79, 24.02], [2.8, 5.71, 24.33], [5.44, 1.9, 24.19], [4.09, 3.93, 25.36], [4.09, 7.5, 25.36], [0.82, 5.71, 47.57], [4.84, 3.8, 47.56], [3.55, 3.8, 45.51], [2.1, 5.7, 45.51], [0.82, 5.7, 43.45], [4.84, 3.8, 43.46], [3.54, 3.8, 41.4], [2.11, 5.7, 41.4], [0.82, 5.7, 39.34], [4.83, 3.8, 39.34], [3.54, 3.8, 37.27], [2.11, 5.7, 37.27], [0.82, 5.7, 35.21], [4.83, 3.8, 35.21], [3.54, 3.8, 33.15], [2.11, 5.7, 33.15], [0.82, 5.7, 31.09], [4.82, 3.8, 31.07], [3.51, 3.79, 29.02], [2.08, 5.7, 29.02], [1.07, 5.7, 26.83], [4.98, 3.84, 27.04], [1.8, 5.71, 48.75], [3.87, 3.8, 48.75], [0.82, 1.9, 47.57], [4.84, 7.61, 47.56], [3.55, 7.61, 45.51], [2.1, 1.89, 45.51], [0.82, 1.89, 43.45], [4.84, 7.61, 43.46], [3.54, 7.61, 41.4], [2.11, 1.89, 41.4], [0.82, 1.89, 39.34], [4.83, 7.61, 39.34], [3.54, 7.61, 37.27], [2.11, 1.89, 37.27], [0.82, 1.89, 35.21], [4.83, 7.61, 35.21], [3.54, 7.61, 33.15], [2.11, 1.89, 33.15], [0.82, 1.89, 31.1], [4.82, 7.61, 31.07], [3.51, 7.62, 29.02], [2.05, 1.89, 29.01], [1.01, 1.89, 26.82], [4.98, 7.57, 27.04], [1.8, 1.9, 48.75], [3.87, 7.61, 48.75]], "relaxed_positions_A": [[1.77, 3.75, 7.25], [1.77, 0.07, 7.25], [5.26, 5.72, 7.72], [2.92, 1.91, 8.16], [0.28, 7.57, 8.17], [0.28, 3.86, 8.17], [2.89, 5.72, 7.95], [5.28, 1.91, 8.18], [3.81, 4.02, 9.25], [3.81, 7.42, 9.25], [1.05, 4.06, 9.8], [1.05, 7.37, 9.8], [2.57, 1.9, 10.43], [5.23, 5.72, 10.83], [2.79, 0.01, 10.81], [2.79, 3.81, 10.81], [0.24, 1.91, 10.88], [2.84, 5.72, 11.22], [4.3, 3.5, 11.96], [4.3, 0.31, 11.96], [1.58, 3.51, 12.39], [1.58, 0.3, 12.39], [0.1, 5.72, 13.11], [2.95, 1.9, 13.47], [0.0, 0.0, 13.52], [0.0, 3.81, 13.52], [2.5, 5.72, 13.56], [5.34, 1.9, 13.92], [3.86, 4.11, 14.64], [3.86, 7.32, 14.64], [1.14, 4.11, 15.07], [1.14, 7.32, 15.07], [2.62, 1.9, 15.79], [5.22, 5.72, 16.15], [2.72, 0.0, 16.2], [2.72, 3.81, 16.2], [0.22, 1.9, 16.24], [2.82, 5.72, 16.61], [4.3, 3.51, 17.32], [4.3, 0.3, 17.32], [1.58, 3.51, 17.76], [1.58, 0.3, 17.76], [0.1, 5.72, 18.47], [2.95, 1.9, 18.83], [0.0, 0.0, 18.88], [0.0, 3.81, 18.88], [2.5, 5.72, 18.92], [5.34, 1.9, 19.29], [3.85, 4.1, 19.98], [3.85, 7.33, 19.98], [1.15, 4.07, 20.48], [1.15, 7.36, 20.48], [2.65, 1.9, 21.24], [5.19, 5.71, 21.44], [2.71, 7.6, 21.57], [2.71, 3.83, 21.57], [0.21, 1.9, 21.54], [2.83, 5.71, 21.92], [4.48, 3.68, 22.52], [4.48, 0.13, 22.52], [1.85, 3.61, 23.32], [1.85, 0.2, 23.32], [0.17, 5.71, 23.79], [3.01, 1.9, 24.53], [0.04, 0.01, 24.03], [0.04, 3.8, 24.03], [2.82, 5.71, 24.32], [5.41, 1.9, 24.13], [4.11, 3.92, 25.36], [4.11, 7.5, 25.36], [0.84, 5.71, 47.54], [4.86, 3.8, 47.53], [3.57, 3.8, 45.48], [2.12, 5.71, 45.48], [0.84, 5.71, 43.42], [4.85, 3.8, 43.42], [3.56, 3.8, 41.37], [2.13, 5.71, 41.37], [0.84, 5.71, 39.31], [4.85, 3.8, 39.31], [3.56, 3.8, 37.24], [2.13, 5.71, 37.24], [0.84, 5.71, 35.18], [4.85, 3.8, 35.18], [3.56, 3.8, 33.12], [2.13, 5.71, 33.12], [0.84, 5.71, 31.07], [4.85, 3.8, 31.06], [3.54, 3.79, 29.01], [2.11, 5.71, 29.0], [1.09, 5.71, 26.81], [5.01, 3.83, 27.06], [1.82, 5.71, 48.72], [3.89, 3.8, 48.72], [0.84, 1.9, 47.54], [4.86, 7.61, 47.53], [3.57, 7.61, 45.48], [2.12, 1.9, 45.48], [0.84, 1.9, 43.42], [4.85, 7.61, 43.42], [3.56, 7.61, 41.37], [2.13, 1.9, 41.37], [0.84, 1.9, 39.31], [4.85, 7.61, 39.31], [3.56, 7.61, 37.24], [2.13, 1.9, 37.24], [0.84, 1.9, 35.18], [4.85, 7.61, 35.18], [3.56, 7.61, 33.12], [2.13, 1.9, 33.12], [0.84, 1.9, 31.08], [4.85, 7.61, 31.06], [3.54, 7.62, 29.01], [2.08, 1.9, 29.0], [1.04, 1.9, 26.81], [5.01, 7.58, 27.06], [1.82, 1.9, 48.72], [3.89, 7.61, 48.72]], "largest_force_eV_per_A": 0.027}, "notes_on_the_results": {"warnings": ["The slab of CaTiO₃ carries a field, by which its levels are put 0.26 eV lower at the interface than in its middle. The values are less sure for that.", "The slab of Ge carries a field, by which its levels are put 0.12 eV higher at the interface than in its middle. The values are less sure for that.", "Alone, the slab of Ge has states deep in its gap, as a face that isn't fully reconstructed does. Its bare levels, the dipole and the work may therefore be far from a real surface's, and so may the line-up where the crystals hardly bond.", "In r²SCAN's narrower gaps the two crystals' bands overlap, so charge that passes between them may make the offsets too small."]}, "run_times": ["structure search with the learned potential PET-MAD and D3 (118 atoms): 218 s on 16 vCPUs (Intel Xeon).", "r²SCAN+rVV10 potentials and edges of a bulk crystal in our DFT code, 2 runs (2 to 20 atoms): 3 to 10 s each on 16 vCPUs (AMD EPYC).", "HSE06 band edges of a bulk crystal in our DFT code (20 atoms): 12 s on 60 vCPUs (AMD EPYC).", "HSE06 band edges of a bulk crystal in our DFT code (2 atoms): 4 s on 16 vCPUs (AMD EPYC).", "r²SCAN+rVV10 relaxation of a slab in our DFT code, 3 runs (48 to 118 atoms): 28 to 250 s each on 16 vCPUs (AMD EPYC).", "r²SCAN+rVV10 single point of a slab in our DFT code, 3 runs (48 to 118 atoms): 28 to 120 s each on 16 vCPUs (AMD EPYC, Intel Xeon)."]}